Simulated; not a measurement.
{"material": "I4/mmm TiAl₃(112) on R3c LiTaO₃(11-20)", "family": "metals on semiconductors and insulators", "design": {"substrate": "LiTaO3", "film": "TiAl3", "fit": 1}, "method": "One abrupt interface between two stoichiometric slabs in vacuum, at 0 K, with the film strained to the substrate. Indices are on the axes of each space group's standard setting. Each crystal was relaxed beforehand in r²SCAN+rVV10 in VASP. The learned potential PET-MAD ranked its faces and endings, and with D3 chose the arrangement, and but for magnetic metals and some other magnets set the film's thinning and inner displacements and each slab's far face, which DFT holds as they are. r²SCAN+rVV10 in our DFT code (PAW, 480 eV, dipole correction) relaxed up to 6 Å on each side of the interface, and the same atoms of each slab alone, for up to three pairs of endings. The values are those of the pair with the highest work of separation less the cost of its two cuts, which is the potential's less what the bare slabs gain in DFT. Band edges are those of the unstrained bulk crystals in HSE06, plus any spin–orbit shift from r²SCAN in VASP, lined up by the atoms' potentials in each slab's middle, and followed to the interface along any field there.", "check_against_measurements": {"summary": "The barriers were compared with published measurements on 249 pairs, whatever face was measured and with a pair's two barriers related by its measured gap, and were 0.45 eV off for electrons and 0.53 for holes (root mean square), with the largest misses on wide gaps. Their differences between two substrates under one metal beat predicting none, though for electrons only narrowly without the gaps of over 5 eV, but those between two metals on one substrate didn't: they were 0.44 eV off against 0.38, though 70% of those measured at 0.2 eV or more had the right sign. The works were compared with those of 62 pairs, mostly from liquid drops on ceramics or glass and then raised by 28% (the median by which the solid metals' calculated surface energies exceed their liquids' measured surface tensions), and were 0.76 J/m² too high on average, most of all on nitrides, SiC and diamond, and their differences were worse than predicting none (1.04 against 0.54 J/m²). The dipole is unchecked. Where two metals' barriers were calculated to differ by 0.65 eV or more, the measured difference was typically a third of that, so a ranking of metals is the calculation's, and may not hold in real contacts. The 25 electron barriers that were calculated at 0.6 eV or less, with 1.5 eV or more for holes, were 0.5 eV too low on average. About a fifth of the library was added after this comparison: most of its magnets, ordered alloys and semimetals, every crystal of over 24 atoms, and those with Pr, Nd or a noble gas. Eleven electron barriers with those metals, seven of them Cr's, were then 0.77 eV off, or 0.43 without Cr on BN, which was 2.2 eV too low. Three more were stopped unfinished.", "properties": {"electron barrier": {"bar": "missed, with an error in a change of substrate of 0.63 eV, against a bar of 0.40 and 1.31 for predicting no change", "least_change_taken_as_resolved": "0.65 eV"}, "hole barrier": {"bar": "missed, with an error in a change of substrate of 0.80 eV, against a bar of 0.40 and 1.71 for predicting no change", "least_change_taken_as_resolved": "0.8 eV"}}, "failed": {"a barrier's change between two metals on one substrate": "an error of 0.44 eV, against a bar of 0.40 and 0.38 for predicting no change", "work of separation": "an error in a change of 1.04 J/m², against a bar of 0.45 and 0.54 for predicting no change"}}, "known_limit": "Against measurements of liquid metals on crystals with a gap, this method's works of separation did worse than predicting no change. They are those of ideal, clean faces, and can be many times the measured ones, above all on diamond, SiC and nitrides. Our DFT code often warns that a k-mesh, which is shifted off Γ, lacks the crystal's symmetry. For 107 bulk crystals with that warning, the HSE06 gaps were within 0.1 eV of VASP's. Its effect on the slabs is untested.", "warnings": ["Nothing tests how far the two crystals would react in time, or whether this interface could be grown. Other faces, endings or oxygen contents can give very different values."], "substrate": {"formula": "LiTaO3", "space_group": "R3c", "lattice_lengths_A": [5.113, 5.113, 13.757], "face": "(11-20)", "cells_in_the_ending": 1, "outer_planes_before_relaxing": "O₂, O at 0.3 Å, Li₂Ta₂ at 1.0 Å, O₂ at 1.8 Å", "on_the_relaxed_bare_face": "each element's outermost atom lies at a depth of 0.0 Å for O, 0.7 Å for Li and 0.9 Å for Ta", "hse06_gap_eV": 5.24, "r2scan_rvv10_gap_without_spin_orbit_coupling_eV": 4.32, "spin_orbit_coupling_included": true, "bare_ionisation_energy_eV": 8.36, "bare_electron_affinity_eV": 3.12}, "film": {"formula": "TiAl3", "space_group": "I4/mmm", "lattice_lengths_A": [3.816, 3.816, 8.548], "face": "(112)", "cells_in_the_ending": 1, "outer_planes_before_relaxing": "TiAl₃, TiAl₃ at 2.3 Å", "on_the_relaxed_bare_face": "each element's outermost atom lies at a depth of 0.0 Å for Al and 0.2 Å for Ti", "note": "The lattice lengths are the unstrained crystal's, and the bare levels the strained film's.", "bare_work_function_eV": 4.23}, "fit": "3 cells of TiAl₃(112) on 2 of LiTaO₃(11-20), with [1-10] along [1-10-1], in 81.2 Å² and 232 atoms; the film is strained by +4.3% and −4.9% in the plane and +0.2% along its normal", "values": {"electron_barrier_eV": 0.79, "hole_barrier_eV": 4.46, "work_of_separation_J_per_m2": 1.48, "shortest_distance_across_A": 1.81, "interface_dipole_eV": 0.33}, "standard_errors": {}, "definitions": {"electron_barrier_eV": "The substrate's conduction edge less the Fermi level.", "hole_barrier_eV": "The Fermi level less the substrate's valence edge.", "work_of_separation_J_per_m2": "The energy to part the interface into two relaxed slabs, with the film still strained.", "shortest_distance_across_A": "The shortest distance between an atom of the substrate and one of the film.", "interface_dipole_eV": "How far joining raises the film's levels against the substrate's, from where a common vacuum level puts them."}, "search": ["the learned potential PET-MAD, with D3's dispersion, relaxed 32 placings of 2 pairs of endings, and has a work of separation of 1.67 J/m² for this one", "LiTaO₃ ends, before relaxing and in one cell of its face, in O₂, O at 0.3 Å, Li₂Ta₂ at 1.0 Å, O₂ at 1.8 Å", "TiAl₃ ends, before relaxing and in one cell of its face, in TiAl₃, TiAl₃ at 2.3 Å"], "other_endings": ["in the same DFT with LiTaO₃ ending in O, O at 0.7 Å, O at 1.0 Å, Li₂Ta₂ at 1.6 Å (the cut goes through a plane of O₃, and leaves it partly filled, with O), which ranks 0.16 J/m² behind: electron barrier 0.54 eV, hole barrier 4.71 eV, dipole −0.12 eV and work of separation 1.30 J/m², with a bare ionisation energy of 9.06 eV for LiTaO₃ and Al–O nearest across (its joined cell's furthest atom, of O, moved 1.01 Å)"], "bonding": "shortest distance across 1.81 Å (Al–O, the film's atom first); contacts within 1.17 times their covalent radii and 0.7 Å of both atoms' shortest: Al–O 6.2 per nm² at 1.81–1.98 Å, Ti–O 3.7 per nm² at 2.00–2.16 Å, Ti–Ta 1.2 per nm² at 2.72 Å, Al–Ta 2.5 per nm² at 2.80–3.37 Å", "structure": {"cell_A": [[5.454, 0.0, 0.0], [1.321, 14.892, 0.0], [0.0, 0.0, 46.08]], "symbols": "O O O Li Li Ta Ta O O O O O O Li Li Ta Ta O O O O O O Li Li Ta Ta O O O O O O Li Li Ta Ta O O O O O O Li Li Ta Ta O O O O O O Li Li Ta Ta O O O O O O Li Li Ta Ta O O O O O O Li Li Ta Ta O O O O O O Li Li Ta Ta O O O O O O Li Li Ta Ta O O O O O O Li Li Ta Ta O O O O O O Li Li Ta Ta O O O O O O Li Li Ta Ta O O O O O O Li Li Ta Ta O O O O O O Li Li Ta Ta O O O O O O Li Li Ta Ta O O O Ti Al Al Al Ti Al Al Al Ti Al Al Al Ti Al Al Al Ti Al Al Al Ti Al Al Al Ti Al Al Al Ti Al Al Al Ti Al Al Al Ti Al Al Al Ti Al Al Al Ti Al Al Al Ti Al Al Al Ti Al Al Al Ti Al Al Al Ti Al Al Al Ti Al Al Al Ti Al Al Al", "substrate_atoms": 160, "positions_from_the_learned_potential_A": [[1.46, 1.0, 6.57], [3.68, 5.32, 6.68], [5.58, 3.39, 6.8], [2.63, 3.69, 7.27], [3.95, 14.62, 7.26], [5.25, 5.17, 7.59], [5.5, 1.57, 7.48], [5.44, 7.13, 7.63], [3.5, 2.04, 8.34], [1.66, 4.83, 8.51], [4.47, 4.71, 9.22], [0.75, 1.89, 9.17], [2.9, 7.15, 9.38], [0.18, 0.11, 10.19], [0.43, 3.65, 10.12], [2.66, 1.63, 9.96], [2.77, 5.36, 10.04], [2.5, 3.41, 10.68], [1.07, 5.75, 10.98], [4.1, 1.02, 11.02], [1.32, 1.06, 11.6], [3.78, 5.69, 11.7], [5.24, 3.43, 11.96], [3.09, 3.74, 12.61], [2.76, 0.02, 12.61], [5.59, 5.35, 12.61], [5.26, 1.63, 12.61], [5.57, 7.15, 13.27], [3.44, 1.98, 13.52], [1.66, 4.75, 13.61], [4.39, 4.75, 14.18], [0.72, 1.98, 14.26], [2.84, 7.15, 14.52], [0.03, 0.02, 15.17], [0.36, 3.74, 15.17], [2.53, 1.63, 15.17], [2.86, 5.35, 15.17], [2.51, 3.43, 15.82], [1.05, 5.71, 16.08], [4.06, 1.03, 16.16], [1.33, 1.03, 16.73], [3.77, 5.71, 16.82], [5.24, 3.43, 17.07], [3.09, 3.74, 17.73], [2.76, 0.02, 17.73], [5.59, 5.35, 17.73], [5.26, 1.63, 17.73], [5.57, 7.15, 18.38], [3.44, 1.98, 18.63], [1.66, 4.75, 18.72], [4.39, 4.75, 19.29], [0.72, 1.98, 19.37], [2.84, 7.15, 19.63], [0.03, 0.02, 20.28], [0.36, 3.74, 20.28], [2.53, 1.63, 20.28], [2.86, 5.35, 20.28], [2.51, 3.43, 20.94], [1.06, 5.72, 21.24], [4.06, 1.04, 21.3], [1.35, 1.01, 21.87], [3.77, 5.67, 21.95], [5.28, 3.43, 22.24], [3.07, 3.82, 22.82], [4.09, 14.86, 22.79], [5.59, 5.34, 22.86], [5.29, 1.61, 22.83], [5.51, 7.17, 23.49], [3.43, 2.07, 23.73], [1.68, 4.8, 23.89], [4.39, 4.83, 24.5], [0.71, 1.92, 24.53], [3.04, 7.2, 24.85], [1.38, 14.89, 25.3], [0.39, 3.77, 25.33], [2.6, 1.55, 25.3], [2.79, 5.34, 25.52], [2.45, 3.4, 26.03], [1.01, 5.79, 26.23], [4.15, 0.98, 26.22], [2.12, 8.45, 6.57], [4.34, 12.76, 6.68], [6.24, 10.84, 6.8], [3.29, 11.14, 7.27], [3.29, 7.17, 7.26], [5.91, 12.62, 7.59], [6.16, 9.02, 7.48], [6.1, 14.58, 7.63], [4.16, 9.49, 8.34], [2.32, 12.28, 8.51], [5.13, 12.16, 9.22], [1.41, 9.33, 9.17], [3.56, 14.6, 9.38], [0.84, 7.55, 10.19], [1.09, 11.09, 10.12], [3.32, 9.08, 9.96], [3.43, 12.81, 10.04], [3.16, 10.85, 10.68], [1.73, 13.2, 10.98], [4.76, 8.46, 11.02], [1.98, 8.5, 11.6], [4.44, 13.13, 11.7], [5.9, 10.88, 11.96], [3.75, 11.19, 12.61], [3.42, 7.47, 12.61], [6.25, 12.8, 12.61], [5.92, 9.07, 12.61], [6.23, 14.6, 13.27], [4.1, 9.43, 13.52], [2.32, 12.2, 13.61], [5.05, 12.2, 14.18], [1.38, 9.43, 14.26], [3.5, 14.6, 14.52], [0.69, 7.47, 15.17], [1.02, 11.19, 15.17], [3.19, 9.07, 15.17], [3.52, 12.8, 15.17], [3.17, 10.88, 15.82], [1.71, 13.15, 16.08], [4.72, 8.48, 16.16], [1.99, 8.48, 16.73], [4.43, 13.15, 16.82], [5.9, 10.88, 17.07], [3.75, 11.19, 17.73], [3.42, 7.47, 17.73], [6.25, 12.8, 17.73], [5.92, 9.07, 17.73], [6.23, 14.6, 18.38], [4.1, 9.43, 18.63], [2.32, 12.2, 18.72], [5.05, 12.2, 19.29], [1.38, 9.43, 19.37], [3.5, 14.6, 19.63], [0.69, 7.47, 20.28], [1.02, 11.19, 20.28], [3.19, 9.07, 20.28], [3.52, 12.8, 20.28], [3.17, 10.88, 20.94], [1.71, 13.16, 21.21], [4.71, 8.48, 21.32], [2.01, 8.49, 21.9], [4.41, 13.11, 21.97], [5.92, 10.88, 22.26], [3.72, 11.25, 22.81], [3.4, 7.36, 22.82], [6.24, 12.82, 22.83], [5.89, 9.04, 22.81], [6.17, 14.62, 23.49], [4.12, 9.55, 23.85], [2.29, 12.3, 23.9], [5.1, 12.24, 24.51], [1.28, 9.35, 24.55], [3.5, 14.6, 24.76], [5.32, 7.07, 25.4], [6.43, 11.15, 25.23], [3.03, 9.07, 25.31], [3.56, 12.76, 25.46], [2.75, 10.96, 26.0], [2.03, 13.47, 26.61], [4.61, 8.7, 26.57], [6.29, 10.57, 39.41], [3.58, 10.71, 39.51], [2.34, 13.07, 39.46], [5.15, 13.14, 39.46], [3.33, 9.17, 37.19], [6.06, 9.16, 37.15], [4.92, 11.67, 37.2], [2.2, 11.64, 37.18], [6.33, 12.71, 34.9], [3.6, 12.71, 34.9], [2.01, 10.23, 34.91], [4.74, 10.21, 34.9], [3.47, 11.29, 32.62], [6.2, 11.29, 32.61], [4.61, 8.82, 32.63], [1.89, 8.8, 32.61], [6.04, 9.86, 30.31], [3.32, 9.87, 30.36], [2.12, 12.34, 30.27], [4.88, 12.36, 30.39], [3.53, 13.48, 28.2], [6.23, 13.32, 27.91], [4.83, 11.07, 28.17], [2.21, 10.84, 27.89], [5.85, 5.61, 39.41], [3.14, 5.74, 39.51], [1.9, 8.11, 39.46], [4.71, 8.18, 39.46], [2.89, 4.21, 37.19], [5.62, 4.19, 37.15], [4.48, 6.71, 37.2], [1.76, 6.67, 37.18], [5.89, 7.74, 34.9], [3.16, 7.74, 34.9], [1.57, 5.27, 34.91], [4.3, 5.25, 34.9], [3.03, 6.33, 32.62], [5.76, 6.33, 32.61], [4.17, 3.86, 32.63], [1.45, 3.83, 32.61], [5.56, 4.93, 30.35], [2.82, 4.9, 30.38], [1.77, 7.41, 30.34], [4.53, 7.39, 30.3], [3.29, 8.39, 28.15], [6.1, 8.66, 27.77], [4.07, 5.78, 28.12], [1.4, 6.04, 28.02], [5.41, 0.64, 39.41], [2.7, 0.78, 39.51], [1.46, 3.14, 39.46], [4.27, 3.21, 39.46], [3.77, 14.13, 37.19], [6.5, 14.12, 37.15], [4.04, 1.74, 37.2], [1.32, 1.71, 37.18], [5.45, 2.78, 34.9], [2.72, 2.78, 34.9], [1.13, 0.31, 34.91], [3.86, 0.28, 34.9], [2.59, 1.36, 32.62], [5.32, 1.36, 32.61], [5.05, 13.78, 32.63], [2.33, 13.76, 32.61], [6.47, 14.83, 30.26], [3.73, 14.83, 30.41], [1.25, 2.46, 30.41], [3.95, 2.37, 30.36], [2.59, 3.49, 28.04], [5.28, 3.34, 28.27], [3.82, 0.96, 28.03], [1.18, 1.08, 28.21]], "relaxed_positions_A": [[1.46, 1.0, 6.57], [3.68, 5.32, 6.68], [5.58, 3.39, 6.8], [2.63, 3.69, 7.27], [3.95, 14.62, 7.26], [5.25, 5.17, 7.59], [5.5, 1.57, 7.48], [5.44, 7.13, 7.63], [3.5, 2.04, 8.34], [1.66, 4.83, 8.51], [4.47, 4.71, 9.22], [0.75, 1.89, 9.17], [2.9, 7.15, 9.38], [0.18, 0.11, 10.19], [0.43, 3.65, 10.12], [2.66, 1.63, 9.96], [2.77, 5.36, 10.04], [2.5, 3.41, 10.68], [1.07, 5.75, 10.98], [4.1, 1.02, 11.02], [1.32, 1.06, 11.6], [3.78, 5.69, 11.7], [5.24, 3.43, 11.96], [3.09, 3.74, 12.61], [2.76, 0.02, 12.61], [5.59, 5.35, 12.61], [5.26, 1.63, 12.61], [5.57, 7.15, 13.27], [3.44, 1.98, 13.52], [1.66, 4.75, 13.61], [4.39, 4.75, 14.18], [0.72, 1.98, 14.26], [2.84, 7.15, 14.52], [0.03, 0.02, 15.17], [0.36, 3.74, 15.17], [2.53, 1.63, 15.17], [2.86, 5.35, 15.17], [2.51, 3.43, 15.82], [1.05, 5.71, 16.08], [4.06, 1.03, 16.16], [1.33, 1.03, 16.73], [3.77, 5.71, 16.82], [5.24, 3.43, 17.07], [3.09, 3.74, 17.73], [2.76, 0.02, 17.73], [5.59, 5.35, 17.73], [5.26, 1.63, 17.73], [5.57, 7.15, 18.38], [3.44, 1.98, 18.63], [1.66, 4.75, 18.72], [4.39, 4.75, 19.29], [0.72, 1.98, 19.37], [2.84, 7.15, 19.63], [0.03, 0.02, 20.28], [0.36, 3.74, 20.28], [2.53, 1.63, 20.28], [2.86, 5.35, 20.28], [2.51, 3.43, 20.94], [1.06, 5.72, 21.2], [4.07, 1.04, 21.26], [1.34, 1.01, 21.85], [3.78, 5.67, 21.92], [5.28, 3.43, 22.2], [3.11, 3.87, 22.85], [4.08, 14.84, 22.8], [5.63, 5.33, 22.88], [5.29, 1.63, 22.82], [5.53, 7.16, 23.47], [3.43, 2.07, 23.67], [1.7, 4.81, 23.85], [4.43, 4.81, 24.47], [0.7, 1.94, 24.5], [3.08, 7.18, 24.82], [1.38, 14.86, 25.3], [0.47, 3.84, 25.34], [2.61, 1.56, 25.25], [2.9, 5.34, 25.62], [2.43, 3.38, 26.01], [1.11, 5.73, 26.23], [4.14, 1.0, 26.18], [2.12, 8.45, 6.57], [4.34, 12.76, 6.68], [6.24, 10.84, 6.8], [3.29, 11.14, 7.27], [3.29, 7.17, 7.26], [5.91, 12.62, 7.59], [6.16, 9.02, 7.48], [6.1, 14.58, 7.63], [4.16, 9.49, 8.34], [2.32, 12.28, 8.51], [5.13, 12.16, 9.22], [1.41, 9.33, 9.17], [3.56, 14.6, 9.38], [0.84, 7.55, 10.19], [1.09, 11.09, 10.12], [3.32, 9.08, 9.96], [3.43, 12.81, 10.04], [3.16, 10.85, 10.68], [1.73, 13.2, 10.98], [4.76, 8.46, 11.02], [1.98, 8.5, 11.6], [4.44, 13.13, 11.7], [5.9, 10.88, 11.96], [3.75, 11.19, 12.61], [3.42, 7.47, 12.61], [6.25, 12.8, 12.61], [5.92, 9.07, 12.61], [6.23, 14.6, 13.27], [4.1, 9.43, 13.52], [2.32, 12.2, 13.61], [5.05, 12.2, 14.18], [1.38, 9.43, 14.26], [3.5, 14.6, 14.52], [0.69, 7.47, 15.17], [1.02, 11.19, 15.17], [3.19, 9.07, 15.17], [3.52, 12.8, 15.17], [3.17, 10.88, 15.82], [1.71, 13.15, 16.08], [4.72, 8.48, 16.16], [1.99, 8.48, 16.73], [4.43, 13.15, 16.82], [5.9, 10.88, 17.07], [3.75, 11.19, 17.73], [3.42, 7.47, 17.73], [6.25, 12.8, 17.73], [5.92, 9.07, 17.73], [6.23, 14.6, 18.38], [4.1, 9.43, 18.63], [2.32, 12.2, 18.72], [5.05, 12.2, 19.29], [1.38, 9.43, 19.37], [3.5, 14.6, 19.63], [0.69, 7.47, 20.28], [1.02, 11.19, 20.28], [3.19, 9.07, 20.28], [3.52, 12.8, 20.28], [3.17, 10.88, 20.94], [1.7, 13.16, 21.19], [4.71, 8.49, 21.28], [1.99, 8.49, 21.87], [4.41, 13.12, 21.95], [5.93, 10.89, 22.23], [3.72, 11.25, 22.86], [3.38, 7.34, 22.84], [6.26, 12.81, 22.84], [5.88, 9.05, 22.83], [6.16, 14.63, 23.46], [4.13, 9.55, 23.81], [2.29, 12.3, 23.88], [5.1, 12.25, 24.49], [1.31, 9.35, 24.52], [3.47, 14.61, 24.75], [5.37, 7.04, 25.42], [6.49, 11.16, 25.16], [3.07, 9.04, 25.33], [3.58, 12.77, 25.52], [2.76, 10.95, 26.0], [1.99, 13.43, 26.6], [4.65, 8.74, 26.51], [6.29, 10.53, 39.44], [3.58, 10.67, 39.54], [2.34, 13.03, 39.49], [5.14, 13.1, 39.49], [3.32, 9.13, 37.22], [6.06, 9.11, 37.18], [4.92, 11.63, 37.23], [2.2, 11.59, 37.21], [6.32, 12.66, 34.93], [3.6, 12.66, 34.93], [2.0, 10.19, 34.94], [4.74, 10.17, 34.93], [3.47, 11.25, 32.65], [6.2, 11.25, 32.65], [4.61, 8.78, 32.66], [1.88, 8.76, 32.64], [6.01, 9.81, 30.3], [3.29, 9.79, 30.39], [2.1, 12.29, 30.28], [4.86, 12.32, 30.43], [3.49, 13.43, 28.16], [6.17, 13.27, 27.88], [4.76, 11.02, 28.24], [2.18, 10.77, 27.88], [5.85, 5.56, 39.44], [3.14, 5.7, 39.54], [1.9, 8.06, 39.49], [4.7, 8.13, 39.49], [2.88, 4.16, 37.22], [5.62, 4.15, 37.18], [4.48, 6.66, 37.23], [1.76, 6.63, 37.21], [5.88, 7.7, 34.93], [3.16, 7.7, 34.93], [1.56, 5.23, 34.94], [4.3, 5.21, 34.93], [3.03, 6.29, 32.65], [5.76, 6.29, 32.65], [4.17, 3.81, 32.66], [1.44, 3.79, 32.64], [5.56, 4.89, 30.35], [2.82, 4.86, 30.37], [1.73, 7.35, 30.37], [4.49, 7.35, 30.32], [3.27, 8.35, 28.13], [6.03, 8.58, 27.77], [4.09, 5.77, 28.12], [1.39, 6.03, 28.04], [5.41, 0.6, 39.44], [2.7, 0.74, 39.54], [1.46, 3.1, 39.49], [4.26, 3.17, 39.49], [3.76, 14.09, 37.22], [6.5, 14.08, 37.18], [4.04, 1.7, 37.23], [1.32, 1.67, 37.21], [5.44, 2.74, 34.93], [2.72, 2.74, 34.93], [1.12, 0.26, 34.94], [3.86, 0.24, 34.93], [2.59, 1.32, 32.65], [5.32, 1.32, 32.65], [5.05, 13.74, 32.66], [2.33, 13.72, 32.64], [6.43, 14.78, 30.26], [3.71, 14.78, 30.41], [1.23, 2.42, 30.44], [3.92, 2.32, 30.37], [2.54, 3.43, 28.01], [5.24, 3.27, 28.26], [3.82, 0.9, 27.98], [1.17, 1.05, 28.25]], "largest_force_eV_per_A": 0.008}, "run_times": ["structure search with the learned potential PET-MAD and D3 (232 atoms): 636 s on 16 vCPUs (AMD EPYC).", "r²SCAN+rVV10 potentials and edges of a bulk crystal in our DFT code (10 atoms): 17 s on 16 vCPUs (Intel Xeon).", "HSE06 band edges of a bulk crystal in our DFT code (10 atoms): 10 s on 16 vCPUs (AMD EPYC).", "r²SCAN+rVV10 relaxation of a slab in our DFT code, 5 runs (72 to 232 atoms): 185 to 1,675 s each on 16 vCPUs (AMD EPYC, Intel Xeon).", "r²SCAN+rVV10 single point of a slab in our DFT code, 5 runs (72 to 232 atoms): 41 to 419 s each on 16 vCPUs (AMD EPYC)."]}